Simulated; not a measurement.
{"property": "segregation of a dopant, solute or vacancy to a planar fault", "host": "InSb", "host_structure": "zinc-blende", "fault": "intrinsic stacking fault on (1 1 1)", "guest": "Te on a site of Sb, at a charge of +1", "series": ["Guests on sites of Sb at the intrinsic stacking fault on (1 1 1) in zinc-blende InSb"], "definition": "A segregation energy is that of the cell with the guest at a site, less that with it at the reference, 8.1 Å from the fault's middle. A negative one means that the fault binds the guest. The cell has a uniform background of opposite charge, and no free carriers. The record is for this charge alone, which needn't be the stable one. The fault is polar: in r²SCAN an electron's potential energy steps by +0.004 eV across it, as the height rises towards the cation face. So a positive guest lies 0.004 eV higher anywhere below the fault, until free carriers screen the step. Its energies are shifted to count from the crystal on the other side, with the repeated cell's own field taken out. Every method takes r²SCAN's step, so they agree more than they otherwise would. ", "method": "r²SCAN in VASP 6.6.1, with plane waves and PAW, in a fixed periodic cell of 120 sites, in which the faults lie 19 Å apart and the guest 16.1 Å from its images. The learned potential PET-MAD, which knows no charge, relaxed 20 starts, with the guest or its neighbours pushed off each site. r²SCAN relaxed every atom, from each ideal site, shaken and without symmetry. It took the PAW files Sb_GW, In and Te_GW, and our own optimiser moved the atoms. Any Bader charges are critic2's, on VASP's grid, and any moments are within the PAW spheres. The plane waves had a cutoff of 350 eV, with Gaussian smearing of 0.01 eV, and energies are taken to zero width. The k-mesh was 2×2×1, shifted off Γ. Each final structure was run with and without spin, unless it had closed shells and a gap of over 0.4 eV, and the lower state kept. HSE06 and PBEsol repeated the main sites as single points on r²SCAN's structures, at 350 and 350 eV. The structures were scaled by 0.996 for PBEsol, which brings the pure host to that functional's own volume. HSE06 began from r²SCAN's spin, at the one k-point (¼, ¼, ¼) and with a coarser grid for the orbitals, and its energies add r²SCAN's change from those to its own mesh and grid. There is no spin–orbit coupling, and no vibration or temperature. Neighbours are listed out to 3.47 Å, or to 1.22 times the nearest one's distance if that is more. The clean fault's and the perfect crystal's values are from smaller cells, with their own meshes and cutoffs. VASP's warning BRMIX is harmless where it comes from starting a charged cell with neutral atoms' densities.", "known_errors": "No segregation energy has been checked against a measurement. Wider or longer cells moved ten guests' energies by 0.003 eV (3%) on average, and at most by 0.019. A search with about three times the starts, and harder shakes, changed one of 32 cases drawn at random by over 0.01 eV: an interstitial H, by 0.08. None of those guests had a lone pair. Any checks and tests that are quoted were made in another program, our DFT code, on like cells. On 33 cases in semiconductors, the two programs' segregation energies differed on average by 0.005 eV (2%) in r²SCAN and 0.004 (2%) in HSE06, and at most by 0.04 of 1.5 eV.", "segregation_energy_on_the_site_nearest_the_fault's_middle_eV": {"r2SCAN": -0.023, "HSE06": -0.02, "PBEsol": -0.023}, "agreement": "The methods agree on the sign. They span 0.003, or 14% of their mean size.", "sites": [{"height_ang": -0.48, "segregation_energy_eV": {"r2SCAN": -0.023, "HSE06": -0.02, "PBEsol": -0.023}, "r2SCAN": {"without_the_guest": {"stacking": "hexagonal", "neighbours_ang": "3 In at 2.844, 1 In at 2.855"}, "neighbours_ang": "2 In at 2.961, 1 In at 2.966, 1 In at 2.976", "move_off_the_site_ang": 0.0, "bader_charge_e": -0.6, "gap_on_a_mesh_that_misses_the_band_edges_eV": 1.23}}, {"height_ang": 3.33, "segregation_energy_eV": {"r2SCAN": -0.012, "HSE06": -0.011, "PBEsol": -0.011}, "r2SCAN": {"without_the_guest": {"stacking": "hexagonal", "neighbours_ang": "3 In at 2.843, 1 In at 2.854"}, "neighbours_ang": "2 In at 2.961, 1 In at 2.965, 1 In at 2.971", "move_off_the_site_ang": 0.0, "bader_charge_e": -0.6, "gap_on_a_mesh_that_misses_the_band_edges_eV": 1.2}}, {"height_ang": -4.28, "segregation_energy_eV": {"r2SCAN": 0.0}, "r2SCAN": {"without_the_guest": {"stacking": "cubic", "neighbours_ang": "4 In at 2.843"}, "neighbours_ang": "3 In at 2.961, 1 In at 2.966", "move_off_the_site_ang": 0.0, "bader_charge_e": -0.6, "gap_on_a_mesh_that_misses_the_band_edges_eV": 1.2}}, {"height_ang": 7.12, "segregation_energy_eV": {"r2SCAN": 0.004}, "r2SCAN": {"without_the_guest": {"stacking": "cubic", "neighbours_ang": "4 In at 2.842"}, "neighbours_ang": "3 In at 2.960, 1 In at 2.966", "move_off_the_site_ang": 0.0, "bader_charge_e": -0.6, "gap_on_a_mesh_that_misses_the_band_edges_eV": 1.21}}, {"height_ang": -8.07, "role": "the reference", "stands_at_eV": 0.004, "r2SCAN": {"without_the_guest": {"stacking": "cubic", "neighbours_ang": "4 In at 2.842"}, "neighbours_ang": "3 In at 2.959, 1 In at 2.965", "move_off_the_site_ang": 0.0, "bader_charge_e": -0.6, "gap_on_a_mesh_that_misses_the_band_edges_eV": 1.21}}], "clean_fault_r2SCAN": {"energy_mJ_per_m2": 34.8, "expansion_along_the_normal_ang": 0.02, "volume_for_each_site_ang3": 35.42}, "perfect_crystal_r2SCAN": {"space_group": "F-43m (216)", "unstrained_cell_to_which_the_indices_refer": {"a_ang": 6.566, "b_ang": 6.566, "c_ang": 6.566, "alpha": 90.0, "beta": 90.0, "gamma": 90.0}, "bulk_modulus_at_fixed_shape_and_sites_GPa": 43, "unstrained_gap_on_its_own_denser_mesh_eV": 0.0}, "structures_r2SCAN": {"about": "The atoms are those nearest the guest, in Å from it, with z along the fault's normal.", "cell_ang": [[13.928, -8.041, 0.0], [0.0, 16.083, 0.0], [0.0, 0.0, 18.974]], "at_a_height_of_-0.48_ang": ["Te 0.000 0.000 0.000", "In -2.417 1.394 0.987", "In -0.003 -2.792 0.989", "In 2.421 1.399 0.992", "In -0.002 0.000 -2.976", "Sb 4.652 -0.022 -0.014", "Sb 2.343 -4.019 -0.014", "Sb 2.306 4.041 -0.014", "Sb -2.348 -4.018 -0.015", "Sb -4.653 -0.022 -0.014", "Sb -2.309 4.040 -0.014", "Sb 2.341 1.352 -3.801", "Sb -0.002 -2.705 -3.801", "Sb -2.344 1.352 -3.800", "Sb -2.320 1.339 3.824", "Sb 2.318 1.339 3.827", "Sb -0.002 -2.678 3.826", "In -0.002 0.000 4.768"], "at_the_reference": ["Te 0.000 0.000 0.000", "In -0.001 0.001 -2.958", "In -2.417 -1.393 0.984", "In -0.002 2.792 0.985", "In 2.421 -1.399 0.988", "Sb 2.340 1.352 -3.783", "Sb -0.001 -2.704 -3.783", "Sb -2.311 -1.333 3.810", "Sb -0.001 2.668 3.810", "Sb -2.343 1.352 -3.783", "Sb 2.310 -1.334 3.811", "Sb 2.342 4.021 -0.014", "Sb 4.653 0.020 -0.014", "Sb -2.312 -4.038 -0.013", "Sb 2.310 -4.040 -0.014", "Sb -4.654 0.019 -0.014", "Sb -2.344 4.021 -0.014"]}, "run_times": ["r²SCAN relaxation of the perfect crystal, in VASP (2 atoms): 174 s on 16 vCPUs (AMD EPYC).", "r²SCAN relaxation of a fault, with single points of it and of the perfect crystal, in VASP, 2 runs (10 to 28 atoms): 151 to 492 s each on 32 vCPUs (Intel Xeon).", "a search of a guest's sites and forms on the learned potential PET-MAD (120 atoms): 44 s on 16 vCPUs (Intel Xeon).", "r²SCAN runs of the wide cell without a guest, in VASP, 2 runs (120 atoms): 449 to 1,441 s each on 32 vCPUs (AMD EPYC).", "r²SCAN relaxation and single point of a guest at one site, in VASP, 5 runs (120 atoms): 904 to 1,092 s each on 32 vCPUs (AMD EPYC, Intel Xeon).", "HSE06 single points on r²SCAN's structures, in VASP, 3 runs (120 atoms): 1,166 to 1,515 s each on 32 vCPUs (AMD EPYC).", "PBEsol search for the perfect crystal's volume, in VASP (2 atoms): 21 s on 16 vCPUs (Intel Xeon).", "PBEsol single points on r²SCAN's structures, in VASP, 3 runs (120 atoms): 158 to 254 s each on 32 vCPUs (AMD EPYC)."]}